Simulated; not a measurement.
{"property": "nucleation of a metal on a surface: a small cluster, flat against heaped", "metal": "Ru", "atoms": 3, "substrate": "a free monolayer of MoS₂, with one top S in 16 missing", "series": ["Ru clusters on a free monolayer of MoS₂, with one top S in 16 missing, by the number of atoms", "Clusters of 3 atoms on a free monolayer of MoS₂, with one top S in 16 missing, by the metal", "Clusters of 3 Ru atoms, by the substrate"], "slab": "The sheet has the bulk crystal's lattice, and one atom is held so that it can't drift. Its cell has 47 atoms.", "method": "Plane-wave PAW DFT, with a dipole correction, a 2×2 k-mesh and 0.03 eV of Gaussian smearing, from which the energies are extrapolated to none. r²SCAN+rVV10 (cutoff 450 eV) chose the structures. PBEsol (420 eV) and rev-vdW-DF2 (420 eV) relaxed those again wherever they give a value, with no wider search. All are on r²SCAN+rVV10's lattice. In the DFT code each final energy had a search for lower electronic states with collinear spins, which doesn't try every magnetic order. There is no spin–orbit, zero-point or thermal term, and no vibrations were calculated. The free atom is in each method's lowest state, which needn't be the real atom's.", "search": "The learned potentials PET-MAD-S v1.6.0 and PET-OMat-S v1.0.0 (with D3) and a third one relaxed 370 random, grown and altered starts, and any that split or came within 4.3 Å of its periodic image was dropped. r²SCAN+rVV10 at 450 eV on a 1×1 k-mesh shifted off Γ began to relax 18 of their low structures, and went on with 5, of which 2 had the full settings. A potential also chose some of the relaxations' steps, but every structure here ends on DFT's own forces (at most 0.06 eV/Å, or 0.08 in the other relaxed methods).", "definitions": "A cluster is heaped if an atom sits on top of others, or stands over 1.2 Å above one and clearly further from the slab, so an upright one counts. Any other is called flat, and can be tilted, puckered or even three-dimensional. Either may be a saddle. One under which a bond of the slab has parted counts apart, as reacted. Reactions, alloying and defects weren't searched for. But for their difference, the energies are of the lower of flat and heaped, and a positive binding is a gain.", "known_errors": "This method missed our own marks against measurements. In r²SCAN+rVV10, dimers' binding on metals had a median error of 47% (0.09 eV; always guessing the measured median gives 34%), too strong in 6 of 14, with the right sign in 10 of 11 changes over 0.1 eV. Lone atoms' binding, nearly all on metals, had a median error of 26% (0.53 eV; always guessing the measured median gives 15%), too strong in 21 of 26, with the right sign in 48 of 62 changes over 0.1 eV. Whether the flat cluster of six is the lower gave the observed wetting in 50 of 59 pairs, and wrongly said 'wets' in 9 and 'does not wet' in 0, while guessing that metals alone are wetted gets 50. No nitride, silica or passivated face was among these. A search of twice the effort from another seed, on 25 random pairs of this sort, ended over 0.1 eV lower for 8 of 129 structures and as much higher for 1 (by at most 1.2 eV, or 11% of that one's binding against free atoms). It found 6 forms that the first hadn't, and missed 3. With a denser mesh (and a metal one layer thicker) or a wider sheet, the binding per atom of 12 clusters of four against free atoms moved by at most 0.09 eV (2%). Heaped less flat moved by at most 0.11 eV (10% of its mean size), but for one case whose new search missed the lowest heap, by 2.0 eV.", "doubts": ["The lone adatom sits in the cell's one vacancy, so a binding against lone adatoms or smaller clusters sets one cluster on one vacancy against parts that each have their own. It's far weaker than the binding of an atom that arrives over the perfect sheet, and a negative value doesn't mean that the atoms repel.", "Some of these results are doubtful; see the notes after them."], "energies_eV": {"heaped less flat, for the whole cluster (positive if flat is lower)": {"r²SCAN+rVV10": 1.24, "PBEsol": 1.47, "rev-vdW-DF2": 1.1}, "binding per atom, against lone adatoms": {"r²SCAN+rVV10": -0.47, "PBEsol": -0.01, "rev-vdW-DF2": -0.17}, "binding of the last atom, against a lone adatom": {"r²SCAN+rVV10": -0.28, "PBEsol": 0.1, "rev-vdW-DF2": -0.09}, "energy per atom over the bulk metal": {"r²SCAN+rVV10": 2.28, "PBEsol": 2.34, "rev-vdW-DF2": 2.34}, "binding per atom, against free atoms": {"r²SCAN+rVV10": 4.39, "PBEsol": 5.43, "rev-vdW-DF2": 4.82}}, "agreement_on_the_sign": {"heaped less flat, for the whole cluster (positive if flat is lower)": "all 3 methods agree", "binding per atom, against lone adatoms": "too close to tell, as a value is within 0.04 eV of zero"}, "structures_in_r²SCAN+rVV10": {"surface_cell_ang": [[12.69, 0.0], [-6.35, 10.99]], "flat": {"shape": "planar", "raised_atoms": 0, "distances_between_neighbours_ang": [2.29, 2.43, 2.45], "each_atom's_nearest_in_the_slab_ang": ["S 2.32, S 2.32, Mo 2.61", "S 2.40, S 2.43, Mo 2.68", "S 2.38, S 2.43, Mo 2.67"], "heights_over_the_clean_slab's_highest_atom_but_H_ang": [0.99, 1.05, 1.05], "largest_move_of_a_slab_atom_but_H_ang": 0.18, "bader_charge_e": 0.53, "atoms'_Hirshfeld_moments_muB": [1.0, 1.3, 1.3], "moment_of_the_cell_muB": 4.0, "highest_filled_and_lowest_empty_level_on_the_mesh_from_the_vacuum_eV": [-4.91, -4.32], "binding_within_the_cluster_lifted_off_and_frozen_eV": 6.51, "binding_of_that_frozen_cluster_to_the_slab_eV": 6.66, "distance_to_its_periodic_image_ang": 10.2, "atoms_from_its_middle_ang": ["Ru -1.25 0.71 -0.04", "Ru 0.05 -1.35 0.02", "Ru 1.20 0.63 0.02"], "nearest_slab_atoms_ang": ["S -3.18 -0.06 -1.05", "S -1.54 2.78 -1.05", "S 3.22 -0.04 -1.05", "S 1.64 -2.77 -1.05", "S 1.58 2.78 -1.05", "S -1.61 -2.77 -1.05", "Mo -1.61 0.92 -2.61", "Mo 1.64 0.92 -2.60", "Mo 0.02 -1.89 -2.60"]}, "heaped": {"shape": "planar", "raised_atoms": 1, "distances_between_neighbours_ang": [2.21, 2.37, 2.57], "each_atom's_nearest_in_the_slab_ang": ["Mo 2.60, Mo 2.60, S 2.68, S 2.69, Mo 2.90", "S 2.33, S 2.33", "S 4.20"], "heights_over_the_clean_slab's_highest_atom_but_H_ang": [0.33, 1.35, 2.85], "largest_move_of_a_slab_atom_but_H_ang": 0.19, "bader_charge_e": 0.31, "atoms'_Hirshfeld_moments_muB": [1.4, 0.4, 2.0], "moment_of_the_cell_muB": 4.0, "highest_filled_and_lowest_empty_level_on_the_mesh_from_the_vacuum_eV": [-4.98, -4.42], "binding_within_the_cluster_lifted_off_and_frozen_eV": 6.41, "binding_of_that_frozen_cluster_to_the_slab_eV": 5.53, "distance_to_its_periodic_image_ang": 10.9, "atoms_from_its_middle_ang": ["Ru -0.01 0.88 -1.18", "Ru 0.00 -1.25 -0.16", "Ru 0.01 0.37 1.34"], "nearest_slab_atoms_ang": ["S 1.60 -2.38 -1.43", "S -1.61 -2.38 -1.43", "Mo 1.63 1.31 -3.16", "Mo -1.64 1.31 -3.16", "S -1.56 3.04 -1.51", "S 1.55 3.05 -1.51", "Mo -0.01 -1.38 -2.99", "S -3.14 0.38 -1.53", "S 3.13 0.38 -1.53"]}}, "lone_adatom": {"binding_against_the_free_atom_eV": {"r²SCAN+rVV10": 4.86, "PBEsol": 5.43, "rev-vdW-DF2": 4.99}, "in_r²SCAN+rVV10": {"each_atom's_nearest_in_the_slab_ang": ["Mo 2.63, Mo 2.64, Mo 2.65"], "heights_over_the_clean_slab's_highest_atom_but_H_ang": [0.27], "largest_move_of_a_slab_atom_but_H_ang": 0.07, "bader_charge_e": 0.11, "atoms'_Hirshfeld_moments_muB": [1.9], "moment_of_the_cell_muB": 2.0, "highest_filled_and_lowest_empty_level_on_the_mesh_from_the_vacuum_eV": [-5.21, -4.23]}}, "free_atom's_unpaired_electrons": {"r²SCAN+rVV10": 4.0, "PBEsol": 4.0, "rev-vdW-DF2": 4.0, "HSE06+D3(BJ)": 4.0}, "bulk_metal_cohesive_energy_eV": {"r²SCAN+rVV10": 6.67, "PBEsol": 7.77, "rev-vdW-DF2": 7.16}, "clean_slab_in_r²SCAN+rVV10": {"band_edges_from_the_vacuum_on_a_3x3_mesh_through_Gamma_eV": [-6.02, -4.85]}, "other_runs": "Those of the lone adatom, the clean slab and the other references are in this pair's record of two atoms, and each smaller cluster's in its own.", "notes_on_the_results": {"doubts": ["The program questioned the state or energy of the flat cluster of 2 in HSE06+D3(BJ) (dispersion_reference_change)."]}, "run_times": ["relaxations with a learned potential, and not DFT, 4 runs (50 atoms): 1 to 16 s each on one shared H100.", "search for a cluster's structures on the learned potential PET-MAD-S v1.6.0 (50 atoms): 373 s on 8 vCPUs (AMD EPYC).", "search for a cluster's structures on the learned potential PET-OMat-S v1.0.0 (50 atoms): 260 s on 8 vCPUs (AMD EPYC).", "r²SCAN+rVV10 points of a first look at a cluster, in the DFT code, 9 runs (50 atoms): 159 to 443 s each on 8 vCPUs (AMD EPYC, Intel Xeon).", "r²SCAN+rVV10 points of a first look at a cluster (first steps chosen on PET-MAD-S v1.6.0, corrected to them), in the DFT code, 5 runs (50 atoms): 229 to 447 s each on 8 vCPUs (AMD EPYC, Intel Xeon).", "r²SCAN+rVV10 points of a first look at a cluster (first steps chosen on PET-OMat-S v1.0.0, corrected to them), in the DFT code, 4 runs (50 atoms): 171 to 388 s each on 8 vCPUs (AMD EPYC, Intel Xeon).", "r²SCAN+rVV10 points that relax a cluster, in the DFT code, 2 runs (50 atoms): 209 to 256 s each on 8 vCPUs (Intel Xeon).", "r²SCAN+rVV10 points that relax a cluster (first steps chosen on PET-MAD-S v1.6.0, corrected to them), in the DFT code (50 atoms): 223 s on 8 vCPUs (Intel Xeon).", "r²SCAN+rVV10 points that relax a cluster (first steps chosen on PET-OMat-S v1.0.0, corrected to them), in the DFT code, 2 runs (50 atoms): 57 to 790 s each on 8 vCPUs (AMD EPYC, Intel Xeon).", "r²SCAN+rVV10 points that relax a cluster, with the search for lower states (first steps chosen on PET-MAD-S v1.6.0, corrected to them), in the DFT code (50 atoms): 424 s on 16 vCPUs (AMD EPYC).", "r²SCAN+rVV10 points that relax a cluster, with the search for lower states (first steps chosen on PET-OMat-S v1.0.0, corrected to them), in the DFT code (50 atoms): 539 s on 16 vCPUs (AMD EPYC).", "PBEsol points that relax a cluster, with the search for lower states (first steps chosen on PET-MAD-S v1.6.0, corrected to them), in the DFT code (50 atoms): 234 s on 16 vCPUs (AMD EPYC).", "rev-vdW-DF2 points that relax a cluster, with the search for lower states (first steps chosen on PET-MAD-S v1.6.0, corrected to them), in the DFT code (50 atoms): 290 s on 16 vCPUs (AMD EPYC).", "r²SCAN+rVV10 single points of a cluster lifted off its slab, with the search for lower states, in the DFT code, 2 runs (3 atoms): 228 to 295 s each on 8 vCPUs (AMD EPYC).", "PBEsol points that relax a cluster, with the search for lower states (first steps chosen on PET-OMat-S v1.0.0, corrected to them), in the DFT code (50 atoms): 232 s on 16 vCPUs (AMD EPYC).", "rev-vdW-DF2 points that relax a cluster, with the search for lower states (first steps chosen on PET-OMat-S v1.0.0, corrected to them), in the DFT code (50 atoms): 261 s on 16 vCPUs (AMD EPYC)."]}